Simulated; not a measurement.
{"formula": "AuI7", "space_group": "P-1", "property": "effective masses", "method": {"name": "r²SCAN+rVV10 without spin–orbit coupling or phonons, as the bare bands' conductivity masses, averaged over each edge's carriers at 300 K", "program": "The DFT code and BoltzTraP2 26.3.1", "known_error": "We have no test on the edges of a gap that may lie between d levels, whose masses depend strongly on the functional."}, "notes": ["A carrier's mass is the harmonic mean over directions.", "The distance to the next band is the least at one k-point, among the states within 0.1 eV of the edge.", "Spin–orbit coupling on its heavy atoms can change the masses markedly.", "Coordinates of k are in the reciprocal axes of the conventional cell."], "caution": "The crystal's structure or ground state is in some doubt; see the notes after the results.", "structure": {"cell": {"a": 6.098, "b": 6.225, "c": 8.728, "alpha": 96.63, "beta": 90.51, "gamma": 99.84}, "sites": [["Au", "1a", 0, 0, 0], ["I", "1e", 0.5, 0.5, 0], ["I", "2i", 0.1798, 0.8705, 0.7395], ["I", "2i", 0.1846, 0.7436, 0.1694], ["I", "2i", 0.2985, 0.378, 0.4406]], "relaxed_in": "r²SCAN+rVV10", "starting_structure": "a guess, made by putting other elements into another crystal's structure, and relaxing or resizing it with learned potentials"}, "values": {"electron_mass_mₑ": 1.2, "electron_masses_by_direction_mₑ": {"at 21° from [1−10]": 0.51, "at 17° from c": 2.1, "at 11° from [110]": 9.4}, "electron_density_of_states_mass_mₑ": 2.5, "effective_density_of_conduction_states_at_300_K_per_cm3": 1e+20, "conduction_bottom_at": "zone-boundary point k = (0.5, 0, −0.5)", "distance_to_the_next_conduction_band_eV": 1.14, "hole_mass_mₑ": 0.79, "hole_masses_by_direction_mₑ": {"at 13° from [1−11]": 0.35, "at 17° from [110]": 1.3, "at 2° from [1−1−1]": 6.9}, "hole_density_of_states_mass_mₑ": 2.0, "effective_density_of_valence_states_at_300_K_per_cm3": 7e+19, "valence_top_at": "near k = (−0.4, 0.43, 0.39)", "distance_to_the_next_valence_band_eV": 0.11}, "ground_state": {"method": "r²SCAN+rVV10", "program": "dft", "energy_above_hull_meV_per_atom": 16, "magnetic_order": "none"}, "notes_on_the_results": {"notes": ["The remaining notes are on the crystal's structure and ground state.", "The crystal's relaxation moved far from the starting structure.", "The crystal's relaxation began in space group P1 with 8 atoms in the primitive cell, and ended within 0.03 Å of the higher symmetry of space group P-1.", "In our tests on compounds of Rh, Ir, Pd, Pt or Au with oxygen or a halogen, so narrow a gap in r²SCAN+rVV10 was typically 45 to 65% narrower than HSE06's, which may itself be too wide."]}, "run_times": {"this_property": ["r²SCAN+rVV10 single point with band energies, 5 runs (8 atoms, 75 k-points): from 14 s (bands at 91 k-points) to 65 s (bands at 320 k-points) on 16 vCPUs, summing to 3.0 min.", "r²SCAN+rVV10 single point with band energies (8 atoms, 75 k-points, bands at 1 k-point): 40 s on 4 vCPUs (Intel Xeon).", "BoltzTraP2, band interpolation and Boltzmann transport (8 atoms, 4 bands, 605 irreducible k-points): 7 s on 4 vCPUs (AMD EPYC).", "Together these used 50 vCPU-minutes."]}}